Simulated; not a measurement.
{"material": "Fm-3m BaS(100) on I4/mmm Ca₄Bi₂O(001)", "family": "junctions of semiconductors and insulators", "design": {"substrate": "Ca4Bi2O", "film": "BaS", "fit": 1}, "method": "One abrupt interface between two stoichiometric slabs in vacuum, at 0 K, with the film strained to the substrate. Indices are on the axes of each space group's standard setting. Each crystal was relaxed beforehand in r²SCAN+rVV10 in VASP. The learned potential PET-MAD ranked its faces and endings, and with D3 chose the arrangement, and but for magnetic metals and some other magnets set the film's thinning and inner displacements and each slab's far face, which DFT holds as they are. r²SCAN+rVV10 in our DFT code (PAW, 480 eV, dipole correction) relaxed up to 6 Å on each side of the interface, and the same atoms of each slab alone, for up to three pairs of endings. The values are those of the pair with the highest work of separation less the cost of its two cuts, which is the potential's less what the bare slabs gain in DFT. Band edges are those of the unstrained bulk crystals in HSE06, plus any spin–orbit shift from r²SCAN in VASP, lined up by the atoms' potentials in each slab's middle, and followed to the interface along any field there.", "check_against_measurements": {"summary": "The valence offsets were compared with published measurements on 103 pairs, whatever face was measured, and the conduction offsets on 40, many of them derived from measured gaps. They were 0.91 and 0.93 eV off (root mean square). Half of the valence offsets were within 0.38 eV, but 19 missed by over 1 eV, and the worst by 3.9 eV. Sorted afterwards, those with a face that is said to be made neutral by a partly filled plane, or with a warning of a field, did no better than predicting no change, and those with a gap of over 6 eV were about 1.2 eV off. The work and the dipole are unchecked. About a fifth of the library was added after this comparison: most of its magnets, ordered alloys and semimetals, every crystal of over 24 atoms, and those with Pr, Nd or a noble gas.", "properties": {"valence offset": {"bar": "missed, with a mean error in a change of 0.92 eV, against a bar of 0.35 and 1.76 for predicting no change", "least_change_taken_as_resolved": "0.95 eV"}, "conduction offset": {"bar": "missed, with a mean error in a change of 0.70 eV, against a bar of 0.35 and 1.42 for predicting no change", "least_change_taken_as_resolved": "0.95 eV"}}}, "known_limit": "Our DFT code often warns that a k-mesh, which is shifted off Γ, lacks the crystal's symmetry. For 107 bulk crystals with that warning, the HSE06 gaps were within 0.1 eV of VASP's. Its effect on the slabs is untested.", "warnings": ["Nothing tests how far the two crystals would react in time, or whether this interface could be grown. Other faces, endings or oxygen contents can give very different values."], "caution": "Some of these results are doubtful; see the notes after them.", "substrate": {"formula": "Ca4Bi2O", "space_group": "I4/mmm", "lattice_lengths_A": [4.722, 4.722, 16.466], "face": "(001)", "cells_in_the_ending": 1, "outer_planes_before_relaxing": "Ca, Bi at 0.4 Å, Ca₂O at 2.7 Å", "on_the_relaxed_bare_face": "each element's outermost atom lies at a depth of 0.0 Å for Ca, 0.2 Å for Bi and 2.5 Å for O", "hse06_gap_eV": 0.92, "r2scan_rvv10_gap_without_spin_orbit_coupling_eV": 1.15, "spin_orbit_coupling_included": true, "bare_ionisation_energy_eV": 3.53, "bare_electron_affinity_eV": 2.61}, "film": {"formula": "BaS", "space_group": "Fm-3m", "lattice_lengths_A": [6.388, 6.388, 6.388], "face": "(100)", "cells_in_the_ending": 1, "outer_planes_before_relaxing": "BaS, BaS at 3.2 Å", "on_the_relaxed_bare_face": "each element's outermost atom lies at a depth of 0.0 Å for S and 0.0 Å for Ba", "note": "The lattice lengths are the unstrained crystal's, and the bare levels the strained film's.", "hse06_gap_eV": 3.07, "r2scan_rvv10_gap_without_spin_orbit_coupling_eV": 2.5, "spin_orbit_coupling_included": true, "bare_ionisation_energy_eV": 5.25, "bare_electron_affinity_eV": 2.18}, "fit": "1 cell of BaS(100) on 1 of Ca₄Bi₂O(001), with [01-1] along [010], in 22.3 Å² and 33 atoms; the film is strained by +4.5% and +4.5% in the plane and −1.5% along its normal", "values": {"valence_offset_eV": -3.23, "conduction_offset_eV": -1.09, "work_of_separation_J_per_m2": 1.02, "shortest_distance_across_A": 2.86, "interface_dipole_eV": -1.52, "alignment": "a broken gap (type III), with the lower conduction edge in BaS and the higher valence edge in Ca₄Bi₂O"}, "standard_errors": {"valence_offset_eV": 0.2, "conduction_offset_eV": 0.2, "interface_dipole_eV": 0.2}, "definitions": {"valence_offset_eV": "The film's valence edge less the substrate's.", "conduction_offset_eV": "The film's conduction edge less the substrate's.", "work_of_separation_J_per_m2": "The energy to part the interface into two relaxed slabs, with the film still strained.", "shortest_distance_across_A": "The shortest distance between an atom of the substrate and one of the film.", "interface_dipole_eV": "How far joining raises the film's levels against the substrate's, from where a common vacuum level puts them.", "standard_errors": "Rough allowances for tied endings, a field in a slab, charge in r²SCAN's bands or a semimetal's gap on the k-mesh. They aren't statistical, and leave out the method's own error."}, "search": ["the learned potential PET-MAD, with D3's dispersion, relaxed 32 placings, and has a work of separation of 1.11 J/m² for this one", "Ca₄Bi₂O ends, before relaxing and in one cell of its face, in Ca, Bi at 0.4 Å, Ca₂O at 2.7 Å", "BaS ends, before relaxing and in one cell of its face, in BaS, BaS at 3.2 Å"], "other_endings": [], "bonding": "shortest distance across 2.86 Å (S–Ca, the film's atom first); contacts within 1.17 times their covalent radii and 0.7 Å of both atoms' shortest: S–Ca 4.5 per nm² at 2.86 Å, Ba–Bi 4.5 per nm² at 3.44 Å", "structure": {"cell_A": [[4.722, 0.0, 0.0], [0.0, 4.722, 0.0], [0.0, 0.0, 53.76]], "symbols": "Ca Bi Ca Ca O Bi Ca Ca Bi Ca Ca O Bi Ca Ca Bi Ca Ca O Bi Ca Ba S Ba S Ba S Ba S Ba S Ba S", "substrate_atoms": 21, "positions_from_the_learned_potential_A": [[4.72, 0.0, 6.7], [2.36, 2.36, 6.85], [2.36, 4.72, 9.23], [4.72, 2.36, 9.23], [4.72, 4.72, 9.16], [2.36, 2.36, 11.55], [0.0, 0.0, 11.92], [2.36, 2.36, 14.78], [0.0, 0.0, 15.15], [0.0, 2.36, 17.46], [2.36, 0.0, 17.46], [2.36, 2.36, 17.46], [0.0, 0.0, 19.78], [2.36, 2.36, 20.15], [0.0, 0.0, 23.01], [2.36, 2.36, 23.38], [2.36, 0.0, 25.67], [0.0, 2.36, 25.67], [0.0, 4.72, 25.6], [2.37, 2.36, 27.96], [0.0, 4.72, 28.49], [0.0, 4.72, 47.04], [2.36, 2.36, 47.06], [2.37, 2.36, 43.97], [4.72, 0.0, 43.98], [0.0, 4.72, 40.8], [2.36, 2.36, 40.8], [2.36, 2.36, 37.66], [0.0, 4.72, 37.66], [0.0, 4.72, 34.52], [2.36, 2.37, 34.51], [2.36, 2.36, 31.41], [0.0, 0.01, 31.3]], "relaxed_positions_A": [[4.72, 0.0, 6.7], [2.36, 2.36, 6.85], [2.36, 4.72, 9.23], [4.72, 2.36, 9.23], [4.72, 4.72, 9.16], [2.36, 2.36, 11.55], [0.0, 0.0, 11.92], [2.36, 2.36, 14.78], [0.0, 0.0, 15.15], [0.0, 2.36, 17.46], [2.36, 0.0, 17.46], [2.36, 2.36, 17.46], [0.0, 0.0, 19.78], [2.36, 2.36, 20.15], [0.0, 0.0, 23.01], [2.36, 2.36, 23.38], [2.36, -0.0, 25.68], [0.0, 2.36, 25.68], [0.0, 4.72, 25.66], [2.36, 2.36, 27.98], [0.0, 4.72, 28.48], [0.0, 4.72, 47.07], [2.36, 2.36, 47.08], [2.37, 2.37, 44.0], [4.72, 0.0, 44.0], [0.0, 4.72, 40.83], [2.36, 2.36, 40.83], [2.36, 2.36, 37.68], [0.0, 4.72, 37.68], [0.0, 4.72, 34.53], [2.36, 2.36, 34.54], [2.36, 2.36, 31.42], [0.0, 0.0, 31.34]], "largest_force_eV_per_A": 0.047}, "notes_on_the_results": {"warnings": ["In the slab of BaS, the elements' potentials have shifted from the bulk's by amounts that differ by 0.33 eV, and their mean places its edges.", "In r²SCAN's narrower gaps the two crystals' bands overlap, so charge that passes between them may make the offsets too small."]}, "run_times": ["structure search with the learned potential PET-MAD and D3 (33 atoms): 65 s on 16 vCPUs (Intel Xeon).", "r²SCAN+rVV10 potentials and edges of a bulk crystal in our DFT code, 2 runs (2 to 7 atoms): 5 to 9 s each on 16 vCPUs (AMD EPYC, Intel Xeon).", "HSE06 band edges of a bulk crystal in our DFT code, 2 runs (2 to 7 atoms): 7 to 8 s each on 16 vCPUs (AMD EPYC).", "r²SCAN+rVV10 relaxation of a slab in our DFT code, 3 runs (12 to 33 atoms): 18 to 71 s each on 16 vCPUs (AMD EPYC, Intel Xeon).", "r²SCAN+rVV10 single point of a slab in our DFT code, 3 runs (12 to 33 atoms): 7 to 91 s each on 16 vCPUs (AMD EPYC, Intel Xeon)."]}